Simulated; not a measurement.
{"formula": "Zr4PtGa", "space_group": "P4/mcc", "property": "orbital make-up of the electronic states", "method": {"name": "r²SCAN, with Löwdin's projections of the states", "program": "our DFT code", "known_error": "In our tests on 61 crystals, our DFT code and VASP agreed within 0.05 eV on a centre and 1 point on a share nine times in ten, but another choice of orbitals often changes a share by 10 to 60% of itself, and typically moves a centre by 0.1 eV, or by 0.3 for an early metal's d and 0.7 for a metal's p."}, "notes": ["Our DFT code projects the states on free atoms' orbitals, made orthogonal by Löwdin's method, and our own script averages over energy, so counts and shares are approximate.", "A shell's centre is the mean energy of the middle 80% of its filled states, over all its element's atoms, and its marks are the means around their 10% and 90% points. Its count includes its share of the bonds, so a formally empty shell has one too.", "Energies are from the Fermi level, and states are counted down to −12 eV, or −17 for Zr 4d, Ga 4s and Ga 4p. A shell may have gaps between its marks, so its centre is a mean and needn't be a level. Weight in a distant band can pull a mark far out, and the centre too.", "Densities of states are of both spins, and are converged to about 5%, except beside narrow peaks and in dips. Those at the Fermi level are averaged over about 0.1 eV, so beside a steep edge they take in its tail.", "The rest of the states lies in shells that aren't named, such as most elements' outer s, or in no orbital, as between the atoms. Most metals' empty p shells aren't projected on, so their neighbours' counts and shares take in part of that weight.", "These states are calculated without spin–orbit coupling, which would split Pt 5d."], "caution": "The crystal's structure or ground state is in some doubt; see the notes after the results.", "values": {"filled_shells": {"Zr 4d": {"electrons_per_atom": 3.0, "centre_eV": -1.37, "lower_mark_eV": -4.5, "upper_mark_eV": -0.2}, "Pt 5d": {"electrons_per_atom": 8.8, "centre_eV": -4.18, "lower_mark_eV": -5.3, "upper_mark_eV": -2.4}, "Ga 4s": {"electrons_per_atom": 1.1, "centre_eV": -6.43, "lower_mark_eV": -8.2, "upper_mark_eV": -3.0}, "Ga 4p": {"electrons_per_atom": 2.5, "centre_eV": -2.11, "lower_mark_eV": -5.6, "upper_mark_eV": -0.4}}, "states_at_the_fermi_level_per_eV_per_atom": 0.83, "mean_states_per_eV_per_atom_in_ranges_from_the_fermi_level": {"−1.5 to 0 eV": 1.15, "−0.3 to 0 eV": 1.34, "0 to 0.3 eV": 0.9, "0 to 1.5 eV": 0.75}, "shares_at_the_fermi_level_percent": {"Zr 4d": 77, "Ga 4p": 7, "Pt 5d": 3, "the rest": 13}, "states_at_the_fermi_level_per_eV_per_atom_of_its_element": {"Zr 4d": 0.96, "Pt 5d": 0.17, "Ga 4s": 0.022, "Ga 4p": 0.35}}, "structure": {"cell": {"a": 6.704, "c": 5.448}, "sites": [["Zr", "8m", 0.1567, 0.3409, 0], ["Pt", "2a", 0, 0, 0.25], ["Ga", "2c", 0.5, 0.5, 0.25]], "relaxed_in": "r²SCAN", "starting_structure": "a guess, made by putting other elements into a known structure and scaling its cell"}, "ground_state": {"method": "r²SCAN", "program": "our DFT code", "energy_above_hull_meV_per_atom": 15, "magnetic_order": "antiferromagnetic"}, "notes_on_the_results": {"notes": ["Within 1.5 eV of the Fermi level the density of states, per eV and atom and averaged over about 0.1 eV, is highest (1.86) at −0.30 eV. It stays above half of that from −1.13 to −0.08 eV. Within 1.5 eV of the Fermi level it is lowest (0.52) at +0.90 eV.", "The remaining notes are on the crystal's structure and ground state.", "Each spin is spread over several atoms or lies between them. The spin density's absolute value adds up to 0.82 μB per formula unit, and the moments within atomic spheres, without their signs, to 0.38. The state that counts as parallel spins has a net moment of 0.39 μB per formula unit. DFT often gives a metal weak moments that the real one lacks, so this one's may not be real.", "A further run with spin–orbit coupling ended with markedly other moments than the ground state's, which may or may not be the coupling's doing."]}, "run_times": {"this_property": ["Our DFT code, r²SCAN single point with density of states (24 atoms, 112 k-points, 588-point k-mesh for the density of states, spin-polarised): 15 min on 4 vCPUs (Intel Xeon)."]}}